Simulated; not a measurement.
{"material": "Fm-3m Rb₂PtCl₆(110) on R-3m KNdTe₂(10-14)", "family": "junctions of semiconductors and insulators", "design": {"substrate": "KNdTe2", "film": "Rb2PtCl6", "fit": 1}, "method": "One abrupt interface between two stoichiometric slabs in vacuum, at 0 K, with the film strained to the substrate. Indices are on the axes of each space group's standard setting. Each crystal was relaxed beforehand in r²SCAN+rVV10 in VASP. The learned potential PET-MAD ranked its faces and endings, and with D3 chose the arrangement, and but for magnetic metals and some other magnets set the film's thinning and inner displacements and each slab's far face, which DFT holds as they are. r²SCAN+rVV10 in our DFT code (PAW, 480 eV, dipole correction) relaxed up to 6 Å on each side of the interface, and the same atoms of each slab alone, for up to three pairs of endings. The values are those of the pair with the highest work of separation less the cost of its two cuts, which is the potential's less what the bare slabs gain in DFT. Band edges are those of the unstrained bulk crystals in HSE06, plus any spin–orbit shift from r²SCAN in VASP, lined up by the atoms' potentials in each slab's middle, and followed to the interface along any field there.", "check_against_measurements": {"summary": "The valence offsets were compared with published measurements on 103 pairs, whatever face was measured, and the conduction offsets on 40, many of them derived from measured gaps. They were 0.91 and 0.93 eV off (root mean square). Half of the valence offsets were within 0.38 eV, but 19 missed by over 1 eV, and the worst by 3.9 eV. Sorted afterwards, those with a face that is said to be made neutral by a partly filled plane, or with a warning of a field, did no better than predicting no change, and those with a gap of over 6 eV were about 1.2 eV off. The work and the dipole are unchecked. About a fifth of the library was added after this comparison: most of its magnets, ordered alloys and semimetals, every crystal of over 24 atoms, and those with Pr, Nd or a noble gas.", "properties": {"valence offset": {"bar": "missed, with a mean error in a change of 0.92 eV, against a bar of 0.35 and 1.76 for predicting no change", "least_change_taken_as_resolved": "0.95 eV"}, "conduction offset": {"bar": "missed, with a mean error in a change of 0.70 eV, against a bar of 0.35 and 1.42 for predicting no change", "least_change_taken_as_resolved": "0.95 eV"}}}, "known_limit": "Our DFT code often warns that a k-mesh, which is shifted off Γ, lacks the crystal's symmetry. For 107 bulk crystals with that warning, the HSE06 gaps were within 0.1 eV of VASP's. Its effect on the slabs is untested.", "warnings": ["The 4f electrons of Nd are held in the core, as for a trivalent atom, by pslibrary's PAW files with an added f projector that was set by agreement with VASP.", "In real KNdTe₂, 4f levels can lie inside this gap, which may then be narrower, and neither code has them.", "Nothing tests how far the two crystals would react in time, or whether this interface could be grown. Other faces, endings or oxygen contents can give very different values."], "caution": "Some of these results are doubtful; see the notes after them.", "substrate": {"formula": "KNdTe2", "space_group": "R-3m", "lattice_lengths_A": [4.596, 4.596, 24.346], "face": "(10-14)", "cells_in_the_ending": 1, "outer_planes_before_relaxing": "KNdTe₂, KNdTe₂ at 3.5 Å", "on_the_relaxed_bare_face": "each element's outermost atom lies at a depth of 0.0 Å for Te, 0.1 Å for K and 0.5 Å for Nd", "hse06_gap_eV": 1.59, "r2scan_rvv10_gap_without_spin_orbit_coupling_eV": 1.52, "spin_orbit_coupling_included": true, "bare_ionisation_energy_eV": 4.68, "bare_electron_affinity_eV": 3.09}, "film": {"formula": "Rb2PtCl6", "space_group": "Fm-3m", "lattice_lengths_A": [9.836, 9.836, 9.836], "face": "(110)", "cells_in_the_ending": 1, "outer_planes_before_relaxing": "Cl₂, Rb₂PtCl₂ at 1.6 Å (the cut goes through a plane of Cl₄, and leaves it partly filled, with Cl₂)", "on_the_relaxed_bare_face": "each element's outermost atom lies at a depth of 0.0 Å for Cl, 1.6 Å for Pt and 1.7 Å for Rb", "note": "The lattice lengths are the unstrained crystal's, and the bare levels the strained film's.", "hse06_gap_eV": 3.02, "r2scan_rvv10_gap_without_spin_orbit_coupling_eV": 2.03, "spin_orbit_coupling_included": true, "bare_ionisation_energy_eV": 7.96, "bare_electron_affinity_eV": 4.94}, "fit": "2 cells of Rb₂PtCl₆(110) on 3 of KNdTe₂(10-14), with [001] along [20-2-1], in 133.7 Å² and 192 atoms; the film is strained by −0.9% and −1.4% in the plane and +1.1% along its normal", "values": {"valence_offset_eV": -2.86, "conduction_offset_eV": -1.44, "work_of_separation_J_per_m2": 0.27, "shortest_distance_across_A": 2.93, "interface_dipole_eV": 0.42, "alignment": "staggered (type II), with the lower conduction edge in Rb₂PtCl₆ and the higher valence edge in KNdTe₂"}, "standard_errors": {"valence_offset_eV": 0.2, "conduction_offset_eV": 0.2, "interface_dipole_eV": 0.2}, "definitions": {"valence_offset_eV": "The film's valence edge less the substrate's.", "conduction_offset_eV": "The film's conduction edge less the substrate's.", "work_of_separation_J_per_m2": "The energy to part the interface into two relaxed slabs, with the film still strained.", "shortest_distance_across_A": "The shortest distance between an atom of the substrate and one of the film.", "interface_dipole_eV": "How far joining raises the film's levels against the substrate's, from where a common vacuum level puts them.", "standard_errors": "Rough allowances for tied endings, a field in a slab, charge in r²SCAN's bands or a semimetal's gap on the k-mesh. They aren't statistical, and leave out the method's own error."}, "search": ["the learned potential PET-MAD, with D3's dispersion, relaxed 32 placings, and has a work of separation of 0.43 J/m² for this one", "KNdTe₂ ends, before relaxing and in one cell of its face, in KNdTe₂, KNdTe₂ at 3.5 Å", "Rb₂PtCl₆ ends, before relaxing and in one cell of its face, in Cl₂, Rb₂PtCl₂ at 1.6 Å (the cut goes through a plane of Cl₄, and leaves it partly filled, with Cl₂)", "the potential has no spin, and was given La in place of Nd"], "other_endings": [], "bonding": "shortest distance across 2.93 Å (Cl–Nd, the film's atom first); contacts within 1.17 times their covalent radii and 0.7 Å of both atoms' shortest: Cl–Nd 3.0 per nm² at 2.93–3.06 Å", "structure": {"cell_A": [[0.0, 9.696, 0.0], [-13.787, 0.0, 0.0], [0.0, 0.0, 57.6]], "symbols": "Te K Nd Te Te K Nd Te Te K Nd Te Te K Nd Te Te K Nd Te Te K Nd Te Te K Nd Te Te K Nd Te Te K Nd Te Te K Nd Te Te K Nd Te Te K Nd Te Te K Nd Te Te K Nd Te Te K Nd Te Te K Nd Te Te K Nd Te Te K Nd Te Te K Nd Te Te K Nd Te Te K Nd Te Cl Cl Rb Rb Pt Cl Cl Cl Cl Cl Cl Rb Rb Pt Cl Cl Cl Cl Cl Cl Rb Rb Pt Cl Cl Cl Cl Cl Cl Rb Rb Pt Cl Cl Cl Cl Cl Cl Rb Rb Pt Cl Cl Cl Cl Cl Cl Rb Rb Pt Cl Cl Cl Cl Cl Cl Rb Rb Pt Cl Cl Cl Cl Cl Cl Rb Rb Pt Cl Cl Cl Cl Cl Cl Rb Rb Pt Cl Cl Cl Cl Cl Cl Rb Rb Pt Cl Cl Cl Cl Cl Cl Rb Rb Pt Cl Cl Cl Cl Cl Cl Rb Rb Pt Cl Cl Cl Cl", "substrate_atoms": 84, "positions_from_the_learned_potential_A": [[-6.89, 8.79, 6.78], [-4.59, 6.15, 6.95], [-4.59, 1.19, 7.19], [-6.89, 3.46, 7.11], [-4.6, 1.32, 10.32], [-6.89, 8.4, 10.33], [-6.89, 3.59, 10.34], [-9.2, 5.81, 10.48], [-6.89, 3.62, 13.6], [-4.6, 0.98, 13.74], [-4.6, 5.83, 13.74], [-6.89, 8.04, 13.88], [-4.6, 5.8, 16.93], [-6.89, 3.16, 17.07], [-6.89, 8.01, 17.07], [-9.19, 0.52, 17.21], [-6.89, 7.98, 20.26], [-4.6, 5.34, 20.4], [-4.6, 0.49, 20.4], [-6.89, 2.7, 20.54], [-4.61, 0.52, 23.61], [-6.91, 7.6, 23.87], [-6.91, 2.79, 23.85], [-9.2, 5.0, 24.05], [-6.85, 2.78, 26.99], [-9.2, 0.16, 27.46], [-9.19, 5.05, 27.47], [-6.87, 7.24, 27.35], [-2.29, 8.79, 6.78], [-13.78, 6.15, 6.95], [-13.78, 1.19, 7.19], [-2.3, 3.46, 7.11], [-0.0, 1.32, 10.32], [-2.3, 8.4, 10.33], [-2.3, 3.59, 10.34], [-4.6, 5.81, 10.48], [-2.3, 3.62, 13.6], [-0.0, 0.98, 13.74], [-0.0, 5.83, 13.74], [-2.3, 8.04, 13.88], [-0.0, 5.8, 16.93], [-2.3, 3.16, 17.07], [-2.3, 8.01, 17.07], [-4.6, 0.52, 17.21], [-2.3, 7.98, 20.26], [-0.0, 5.34, 20.4], [-0.0, 0.49, 20.4], [-2.3, 2.7, 20.54], [-13.78, 0.52, 23.61], [-2.3, 7.6, 23.75], [-2.3, 2.77, 23.8], [-4.6, 5.0, 23.87], [-2.3, 2.79, 26.92], [-4.57, 0.15, 27.14], [-4.55, 5.11, 27.13], [-2.31, 7.26, 27.17], [-11.48, 8.79, 6.78], [-9.19, 6.15, 6.95], [-9.19, 1.19, 7.19], [-11.49, 3.46, 7.11], [-9.19, 1.32, 10.32], [-11.49, 8.4, 10.33], [-11.49, 3.59, 10.34], [-0.0, 5.81, 10.48], [-11.49, 3.62, 13.6], [-9.19, 0.98, 13.74], [-9.19, 5.83, 13.74], [-11.49, 8.04, 13.88], [-9.19, 5.8, 16.93], [-11.49, 3.16, 17.07], [-11.49, 8.01, 17.07], [-13.79, 0.52, 17.21], [-11.49, 7.98, 20.26], [-9.19, 5.34, 20.4], [-9.19, 0.49, 20.4], [-11.49, 2.7, 20.54], [-9.19, 0.52, 23.64], [-11.47, 7.6, 23.87], [-11.47, 2.78, 23.85], [-0.0, 5.0, 23.87], [-11.54, 2.78, 26.99], [-0.04, 0.15, 27.15], [-0.05, 5.11, 27.13], [-11.53, 7.24, 27.35], [-11.0, 9.48, 50.82], [-0.53, 9.48, 50.81], [-9.21, 2.09, 49.07], [-9.21, 7.18, 49.07], [-12.66, 9.49, 49.19], [-12.65, 7.15, 49.18], [-12.66, 2.13, 49.19], [-0.5, 9.48, 47.5], [-11.02, 9.48, 47.5], [-0.68, 4.64, 47.36], [-10.84, 4.63, 47.35], [-12.65, 7.08, 45.66], [-12.65, 2.19, 45.66], [-9.21, 4.64, 45.68], [-9.21, 2.31, 45.66], [-9.21, 6.97, 45.66], [-10.85, 4.63, 44.02], [-0.67, 4.64, 44.02], [-11.01, 9.49, 43.81], [-0.52, 9.48, 43.81], [-9.21, 2.22, 42.16], [-9.21, 7.05, 42.16], [-12.65, 9.48, 42.16], [-12.65, 7.15, 42.16], [-12.66, 2.12, 42.16], [-0.51, 9.48, 40.5], [-11.01, 9.48, 40.51], [-0.67, 4.64, 40.3], [-10.86, 4.63, 40.29], [-12.65, 7.07, 38.64], [-12.65, 2.2, 38.64], [-9.21, 4.63, 38.64], [-9.21, 2.3, 38.64], [-9.21, 6.96, 38.64], [-10.85, 4.63, 36.98], [-0.67, 4.64, 36.99], [-11.01, 9.49, 36.78], [-0.52, 9.48, 36.78], [-9.21, 2.22, 35.25], [-9.21, 7.06, 35.23], [-12.65, 9.49, 35.12], [-12.66, 7.15, 35.12], [-12.66, 2.13, 35.15], [-0.51, 9.49, 33.44], [-11.0, 9.49, 33.44], [-0.7, 4.65, 33.22], [-10.85, 4.66, 33.33], [-12.62, 7.05, 31.76], [-12.63, 2.26, 31.87], [-9.2, 4.63, 31.68], [-9.2, 2.28, 31.72], [-9.21, 6.97, 31.61], [-10.82, 4.57, 29.98], [-0.49, 4.64, 29.96], [-4.11, 9.48, 50.82], [-7.43, 9.48, 50.81], [-2.31, 2.09, 49.07], [-2.32, 7.18, 49.07], [-5.76, 9.49, 49.19], [-5.76, 7.15, 49.18], [-5.77, 2.13, 49.19], [-7.39, 9.48, 47.5], [-4.13, 9.48, 47.5], [-7.58, 4.64, 47.36], [-3.95, 4.63, 47.35], [-5.76, 7.08, 45.66], [-5.76, 2.19, 45.66], [-2.31, 4.64, 45.68], [-2.31, 2.31, 45.66], [-2.32, 6.97, 45.66], [-3.96, 4.63, 44.02], [-7.56, 4.64, 44.02], [-4.12, 9.49, 43.81], [-7.41, 9.48, 43.81], [-2.31, 2.22, 42.16], [-2.31, 7.05, 42.16], [-5.76, 9.48, 42.16], [-5.76, 7.15, 42.16], [-5.76, 2.12, 42.16], [-7.4, 9.48, 40.5], [-4.11, 9.48, 40.51], [-7.56, 4.64, 40.3], [-3.96, 4.63, 40.29], [-5.76, 7.07, 38.64], [-5.76, 2.2, 38.64], [-2.31, 4.63, 38.64], [-2.31, 2.3, 38.64], [-2.32, 6.96, 38.64], [-3.96, 4.63, 36.98], [-7.56, 4.64, 36.99], [-4.12, 9.49, 36.78], [-7.41, 9.48, 36.78], [-2.31, 2.22, 35.21], [-2.31, 7.06, 35.21], [-5.76, 9.49, 35.12], [-5.75, 7.15, 35.13], [-5.76, 2.13, 35.15], [-7.41, 9.48, 33.44], [-4.11, 9.49, 33.44], [-7.56, 4.67, 33.34], [-3.92, 4.65, 33.21], [-5.79, 7.06, 31.76], [-5.77, 2.26, 31.87], [-2.31, 4.65, 31.54], [-2.31, 2.31, 31.52], [-2.31, 6.99, 31.55], [-4.12, 4.64, 29.96], [-7.57, 4.58, 29.99]], "relaxed_positions_A": [[-6.89, 8.79, 6.78], [-4.59, 6.15, 6.95], [-4.59, 1.19, 7.19], [-6.89, 3.46, 7.11], [-4.6, 1.32, 10.32], [-6.89, 8.4, 10.33], [-6.89, 3.59, 10.34], [-9.2, 5.81, 10.48], [-6.89, 3.62, 13.6], [-4.6, 0.98, 13.74], [-4.6, 5.83, 13.74], [-6.89, 8.04, 13.88], [-4.6, 5.8, 16.93], [-6.89, 3.16, 17.07], [-6.89, 8.01, 17.07], [-9.19, 0.52, 17.21], [-6.89, 7.98, 20.26], [-4.6, 5.34, 20.4], [-4.6, 0.49, 20.4], [-6.89, 2.7, 20.54], [-4.61, 0.51, 23.59], [-6.91, 7.57, 23.84], [-6.91, 2.72, 23.78], [-9.19, 4.92, 24.05], [-6.84, 2.73, 26.96], [-9.2, 0.09, 27.26], [-9.2, 4.96, 27.32], [-6.85, 7.12, 27.35], [-2.29, 8.79, 6.78], [-13.78, 6.15, 6.95], [-13.78, 1.19, 7.19], [-2.3, 3.46, 7.11], [-0.0, 1.32, 10.32], [-2.3, 8.4, 10.33], [-2.3, 3.59, 10.34], [-4.6, 5.81, 10.48], [-2.3, 3.62, 13.6], [0.0, 0.98, 13.74], [0.0, 5.83, 13.74], [-2.3, 8.04, 13.88], [0.0, 5.8, 16.93], [-2.3, 3.16, 17.07], [-2.3, 8.01, 17.07], [-4.6, 0.52, 17.21], [-2.3, 7.98, 20.26], [0.0, 5.34, 20.4], [0.0, 0.49, 20.4], [-2.3, 2.7, 20.54], [-13.78, 0.51, 23.59], [-2.3, 7.58, 23.73], [-2.3, 2.7, 23.74], [-4.6, 4.92, 23.83], [-2.3, 2.73, 26.87], [-4.56, 0.08, 27.08], [-4.53, 5.01, 26.98], [-2.3, 7.16, 27.16], [-11.48, 8.79, 6.78], [-9.19, 6.15, 6.95], [-9.19, 1.19, 7.19], [-11.49, 3.46, 7.11], [-9.19, 1.32, 10.32], [-11.49, 8.4, 10.33], [-11.49, 3.59, 10.34], [-0.0, 5.81, 10.48], [-11.49, 3.62, 13.6], [-9.19, 0.98, 13.74], [-9.19, 5.83, 13.74], [-11.49, 8.04, 13.88], [-9.19, 5.8, 16.93], [-11.49, 3.16, 17.07], [-11.49, 8.01, 17.07], [-13.79, 0.52, 17.21], [-11.49, 7.98, 20.26], [-9.19, 5.34, 20.4], [-9.19, 0.49, 20.4], [-11.49, 2.7, 20.54], [-9.19, 0.51, 23.62], [-11.48, 7.57, 23.84], [-11.47, 2.72, 23.78], [0.0, 4.92, 23.83], [-11.55, 2.73, 26.96], [-0.04, 0.08, 27.08], [-0.07, 5.01, 26.98], [-11.54, 7.13, 27.35], [-11.0, 9.48, 50.72], [-0.53, 9.48, 50.71], [-9.2, 2.08, 48.97], [-9.2, 7.18, 48.97], [-12.65, 9.48, 49.09], [-12.65, 7.14, 49.08], [-12.66, 2.12, 49.09], [-0.5, 9.48, 47.4], [-11.02, 9.48, 47.4], [-0.68, 4.63, 47.26], [-10.84, 4.63, 47.25], [-12.65, 7.07, 45.56], [-12.65, 2.19, 45.56], [-9.2, 4.63, 45.58], [-9.2, 2.3, 45.56], [-9.21, 6.96, 45.56], [-10.85, 4.63, 43.92], [-0.66, 4.63, 43.92], [-11.01, 9.48, 43.72], [-0.51, 9.48, 43.71], [-9.2, 2.22, 42.06], [-9.2, 7.05, 42.06], [-12.65, 9.48, 42.06], [-12.65, 7.15, 42.06], [-12.65, 2.11, 42.06], [-0.51, 9.48, 40.4], [-11.0, 9.48, 40.41], [-0.66, 4.63, 40.2], [-10.85, 4.63, 40.2], [-12.65, 7.06, 38.54], [-12.65, 2.2, 38.54], [-9.2, 4.63, 38.54], [-9.2, 2.3, 38.54], [-9.21, 6.96, 38.54], [-10.85, 4.63, 36.89], [-0.66, 4.63, 36.89], [-11.01, 9.48, 36.68], [-0.51, 9.48, 36.68], [-9.2, 2.22, 35.09], [-9.2, 7.04, 35.07], [-12.65, 9.48, 35.03], [-12.65, 7.15, 35.03], [-12.66, 2.12, 35.05], [-0.5, 9.48, 33.36], [-11.01, 9.48, 33.37], [-0.67, 4.65, 33.14], [-10.87, 4.64, 33.28], [-12.61, 6.99, 31.58], [-12.63, 2.3, 31.7], [-9.2, 4.61, 31.62], [-9.2, 2.27, 31.64], [-9.2, 6.95, 31.59], [-10.79, 4.57, 29.9], [-0.49, 4.63, 29.86], [-4.1, 9.48, 50.72], [-7.42, 9.48, 50.71], [-2.31, 2.08, 48.97], [-2.31, 7.18, 48.97], [-5.76, 9.48, 49.09], [-5.76, 7.14, 49.08], [-5.76, 2.12, 49.09], [-7.39, 9.48, 47.4], [-4.13, 9.48, 47.4], [-7.57, 4.63, 47.26], [-3.95, 4.63, 47.25], [-5.76, 7.07, 45.56], [-5.76, 2.19, 45.56], [-2.31, 4.63, 45.58], [-2.31, 2.3, 45.56], [-2.31, 6.96, 45.56], [-3.95, 4.63, 43.92], [-7.56, 4.63, 43.92], [-4.11, 9.48, 43.72], [-7.41, 9.48, 43.71], [-2.31, 2.22, 42.06], [-2.31, 7.05, 42.06], [-5.76, 9.48, 42.06], [-5.76, 7.15, 42.06], [-5.76, 2.11, 42.06], [-7.4, 9.48, 40.4], [-4.11, 9.48, 40.41], [-7.56, 4.63, 40.2], [-3.96, 4.63, 40.2], [-5.76, 7.06, 38.54], [-5.76, 2.2, 38.54], [-2.31, 4.63, 38.54], [-2.31, 2.3, 38.54], [-2.31, 6.96, 38.54], [-3.95, 4.63, 36.89], [-7.56, 4.63, 36.89], [-4.11, 9.48, 36.68], [-7.41, 9.48, 36.68], [-2.31, 2.24, 35.04], [-2.31, 7.04, 35.03], [-5.75, 9.48, 35.03], [-5.75, 7.15, 35.03], [-5.75, 2.12, 35.05], [-7.4, 9.48, 33.37], [-4.12, 9.49, 33.36], [-7.53, 4.64, 33.28], [-3.94, 4.65, 33.14], [-5.8, 6.99, 31.58], [-5.77, 2.3, 31.7], [-2.31, 4.64, 31.44], [-2.31, 2.31, 31.46], [-2.31, 6.97, 31.45], [-4.12, 4.63, 29.86], [-7.61, 4.58, 29.9]], "largest_force_eV_per_A": 0.039}, "notes_on_the_results": {"warnings": ["Rb₂PtCl₆'s bare levels, and so the dipole, are those of its partly filled plane, and may be far from a real surface's. So may the line-up, where the crystals hardly bond.", "In r²SCAN's narrower gaps the two crystals' bands overlap, so charge that passes between them may make the offsets too small."]}, "run_times": ["structure search with the learned potential PET-MAD and D3 (192 atoms): 349 s on 16 vCPUs (AMD EPYC).", "r²SCAN+rVV10 potentials and edges of a bulk crystal in our DFT code, 2 runs (4 to 9 atoms): 5 to 17 s each on 16 vCPUs (AMD EPYC, Intel Xeon).", "HSE06 band edges of a bulk crystal in our DFT code (4 atoms): 37 s on 16 vCPUs (AMD EPYC).", "HSE06 band edges of a bulk crystal in our DFT code (9 atoms): 9 s on 16 vCPUs (AMD EPYC).", "r²SCAN+rVV10 relaxation of a slab in our DFT code, 3 runs (84 to 192 atoms): 87 to 1,681 s each on 16 vCPUs (AMD EPYC, Intel Xeon).", "r²SCAN+rVV10 single point of a slab in our DFT code, 3 runs (84 to 192 atoms): 76 to 572 s each on 16 vCPUs (AMD EPYC, Intel Xeon)."]}